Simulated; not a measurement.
{"series": "Reactions of MoOF4 in the gas: insertion at Mo–F", "what_changes": "the other molecule", "about": "These values are gathered from the members' own records, and the series may have further members that aren't given here. A pair of members is compared in the methods that have both. The methods disagree on it if two put it in opposite orders, each by more than any stated margin, and it's otherwise too close to tell if one is within that margin. Signs are counted likewise. A percentage is null where the mean size is within the margin. Agreement between methods doesn't show that they're right.", "quantities": [{"quantity": "the reaction's enthalpy at 298 K, in kJ/mol", "methods_and_checks": ["Single points in def2-TZVPD in PySCF, on ωB97X-D3(BJ) structures (or in a few cases ωB97X-V's) that the learned potential OrbMol-v2 proposed, with harmonic thermal terms. Each is one reaction of free molecules in the gas, which was listed by rule, and the pair may react faster in another way. Against measurements on small molecules, ωB97M-V missed three of our five marks. Its reaction enthalpies are off by 7 kJ/mol on average (8%) in 27 cases with no transition metal, which passed, and by 20 (24%) in 14 with one, which missed. Its 16 rates of abstraction are off threefold on average, which passed. Its 12 other rates are off twentyfold, and their changes between like cases by 106%, which missed. The worst are its only two of transition metals: Ti(NMe2)4 with NH3 is ten million times too slow, for no known reason, and Fe(CO)4 with H2, which changes spin, 20,000 times too fast. Its 20 activation energies are off by 7 kJ/mol (42%), which missed. In that order CCSD(T), which lacks that Ti case, is off by 6%, 16%, elevenfold, eightfold and 21%. Four more cases have no calculated rate. Nearly all the rates are of silanes and germanes, and none is of Mo, W, Ru, Rh or Ir, nor of an exchange between centres, a silylation, an addition to an oxo or a transfer of O."], "members": [{"member": "MoOF4 + SiCl2 → MoO(SiCl2F)F3", "note": "Its own record has doubts.", "ωB97M-V": -176.4, "PW6B95-D3(BJ)": -179.8, "PBE0-D3(BJ)": -186.3, "r²SCAN-D4": -177.7}, {"member": "MoOF4 + SiF2 → MoO(SiF3)F3", "note": "Its own record has doubts.", "ωB97M-V": -166.5, "PW6B95-D3(BJ)": -173.0, "PBE0-D3(BJ)": -180.7, "r²SCAN-D4": -175.8}, {"member": "MoOF4 + SiH2 → MoO(SiH2F)F3", "note": "Its own record has doubts.", "ωB97M-V": -259.2, "PW6B95-D3(BJ)": -267.1, "PBE0-D3(BJ)": -268.6, "r²SCAN-D4": -258.4}], "agreement": {"margin": 4.0, "all methods": {"on_each_member's_sign": {"agree": 3, "disagree": 0}, "on_each_pair's_order": {"agree": 2, "disagree": 0, "too_close_to_tell": 1}}, "PW6B95-D3(BJ) against ωB97M-V": {"on_each_member's_sign": {"agree": 3, "disagree": 0}, "on_each_pair's_order": {"agree": 3, "disagree": 0}, "mean_difference": -5.93, "mean_absolute_difference_as_percent_of_the_mean_size": 3.0, "mean_absolute_difference_in_changes_between_members_as_percent_of_their_mean_size": 4.9}, "PBE0-D3(BJ) against ωB97M-V": {"on_each_member's_sign": {"agree": 3, "disagree": 0}, "on_each_pair's_order": {"agree": 3, "disagree": 0}, "mean_difference": -11.2, "mean_absolute_difference_as_percent_of_the_mean_size": 5.6, "mean_absolute_difference_in_changes_between_members_as_percent_of_their_mean_size": 5.2}, "r²SCAN-D4 against ωB97M-V": {"on_each_member's_sign": {"agree": 3, "disagree": 0}, "on_each_pair's_order": {"agree": 2, "disagree": 0, "too_close_to_tell": 1}, "mean_difference": -3.27, "mean_absolute_difference_as_percent_of_the_mean_size": 1.9, "mean_absolute_difference_in_changes_between_members_as_percent_of_their_mean_size": 10.9}}}]}